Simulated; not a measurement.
{"material": "Pm-3m RuAl(110) on F-43m CdSe(110)", "family": "metals on semiconductors and insulators", "design": {"substrate": "CdSe F-43m", "film": "RuAl", "fit": 1}, "method": "One abrupt interface between two stoichiometric slabs in vacuum, at 0 K, with the film strained to the substrate. Indices are on the axes of each space group's standard setting. Each crystal was relaxed beforehand in r²SCAN+rVV10 in VASP. The learned potential PET-MAD ranked its faces and endings, and with D3 chose the arrangement, and but for magnetic metals and some other magnets set the film's thinning and inner displacements and each slab's far face, which DFT holds as they are. r²SCAN+rVV10 in our DFT code (PAW, 480 eV, dipole correction) relaxed up to 6 Å on each side of the interface, and the same atoms of each slab alone, for up to three pairs of endings. The values are those of the pair with the highest work of separation less the cost of its two cuts, which is the potential's less what the bare slabs gain in DFT. Band edges are those of the unstrained bulk crystals in HSE06, plus any spin–orbit shift from r²SCAN in VASP, lined up by the atoms' potentials in each slab's middle, and followed to the interface along any field there.", "check_against_measurements": {"summary": "The barriers were compared with published measurements on 249 pairs, whatever face was measured and with a pair's two barriers related by its measured gap, and were 0.45 eV off for electrons and 0.53 for holes (root mean square), with the largest misses on wide gaps. Their differences between two substrates under one metal beat predicting none, though for electrons only narrowly without the gaps of over 5 eV, but those between two metals on one substrate didn't: they were 0.44 eV off against 0.38, though 70% of those measured at 0.2 eV or more had the right sign. The works were compared with those of 62 pairs, mostly from liquid drops on ceramics or glass and then raised by 28% (the median by which the solid metals' calculated surface energies exceed their liquids' measured surface tensions), and were 0.76 J/m² too high on average, most of all on nitrides, SiC and diamond, and their differences were worse than predicting none (1.04 against 0.54 J/m²). The dipole is unchecked. Where two metals' barriers were calculated to differ by 0.65 eV or more, the measured difference was typically a third of that, so a ranking of metals is the calculation's, and may not hold in real contacts. The 25 electron barriers that were calculated at 0.6 eV or less, with 1.5 eV or more for holes, were 0.5 eV too low on average. About a fifth of the library was added after this comparison: most of its magnets, ordered alloys and semimetals, every crystal of over 24 atoms, and those with Pr, Nd or a noble gas. Eleven electron barriers with those metals, seven of them Cr's, were then 0.77 eV off, or 0.43 without Cr on BN, which was 2.2 eV too low. Three more were stopped unfinished.", "properties": {"electron barrier": {"bar": "missed, with an error in a change of substrate of 0.63 eV, against a bar of 0.40 and 1.31 for predicting no change", "least_change_taken_as_resolved": "0.65 eV"}, "hole barrier": {"bar": "missed, with an error in a change of substrate of 0.80 eV, against a bar of 0.40 and 1.71 for predicting no change", "least_change_taken_as_resolved": "0.8 eV"}}, "failed": {"a barrier's change between two metals on one substrate": "an error of 0.44 eV, against a bar of 0.40 and 0.38 for predicting no change", "work of separation": "an error in a change of 1.04 J/m², against a bar of 0.45 and 0.54 for predicting no change"}}, "known_limit": "Against measurements of liquid metals on crystals with a gap, this method's works of separation did worse than predicting no change. They are those of ideal, clean faces, and can be many times the measured ones, above all on diamond, SiC and nitrides. Our DFT code often warns that a k-mesh, which is shifted off Γ, lacks the crystal's symmetry. For 107 bulk crystals with that warning, the HSE06 gaps were within 0.1 eV of VASP's. Its effect on the slabs is untested.", "warnings": ["Nothing tests how far the two crystals would react in time, or whether this interface could be grown. Other faces, endings or oxygen contents can give very different values."], "caution": "Some of these results are doubtful; see the notes after them.", "substrate": {"formula": "CdSe", "space_group": "F-43m", "lattice_lengths_A": [6.111, 6.111, 6.111], "face": "(110)", "cells_in_the_ending": 1, "outer_planes_before_relaxing": "CdSe, CdSe at 2.2 Å", "on_the_relaxed_bare_face": "each element's outermost atom lies at a depth of 0.0 Å for Se and 0.7 Å for Cd", "hse06_gap_eV": 1.39, "r2scan_rvv10_gap_without_spin_orbit_coupling_eV": 1.01, "spin_orbit_coupling_included": true, "bare_ionisation_energy_eV": 6.18, "bare_electron_affinity_eV": 4.79}, "film": {"formula": "RuAl", "space_group": "Pm-3m", "lattice_lengths_A": [2.979, 2.979, 2.979], "face": "(110)", "cells_in_the_ending": 1, "outer_planes_before_relaxing": "RuAl, RuAl at 2.1 Å", "on_the_relaxed_bare_face": "each element's outermost atom lies at a depth of 0.0 Å for Ru and 0.0 Å for Al", "note": "The lattice lengths are the unstrained crystal's, and the bare levels the strained film's.", "bare_work_function_eV": 4.79}, "fit": "2 cells of RuAl(110) on 1 of CdSe(110), with [1-10] along [1-10], in 26.4 Å² and 46 atoms; the film is strained by +2.6% and +2.6% in the plane and −1.6% along its normal", "values": {"electron_barrier_eV": -0.34, "hole_barrier_eV": 1.73, "work_of_separation_J_per_m2": 1.72, "shortest_distance_across_A": 2.5, "interface_dipole_eV": 0.34}, "standard_errors": {"electron_barrier_eV": 0.34, "hole_barrier_eV": 0.34, "interface_dipole_eV": 0.34}, "definitions": {"electron_barrier_eV": "The substrate's conduction edge less the Fermi level.", "hole_barrier_eV": "The Fermi level less the substrate's valence edge.", "work_of_separation_J_per_m2": "The energy to part the interface into two relaxed slabs, with the film still strained.", "shortest_distance_across_A": "The shortest distance between an atom of the substrate and one of the film.", "interface_dipole_eV": "How far joining raises the film's levels against the substrate's, from where a common vacuum level puts them.", "standard_errors": "Rough allowances for tied endings, a field in a slab, charge in r²SCAN's bands or a semimetal's gap on the k-mesh. They aren't statistical, and leave out the method's own error."}, "search": ["the learned potential PET-MAD, with D3's dispersion, relaxed 32 placings, and has a work of separation of 1.82 J/m² for this one", "CdSe ends, before relaxing and in one cell of its face, in CdSe, CdSe at 2.2 Å", "RuAl ends, before relaxing and in one cell of its face, in RuAl, RuAl at 2.1 Å"], "other_endings": [], "bonding": "shortest distance across 2.50 Å (Ru–Se, the film's atom first); contacts within 1.17 times their covalent radii and 0.7 Å of both atoms' shortest: Ru–Se 7.6 per nm² at 2.50 Å, Al–Se 3.8 per nm² at 2.56 Å, Ru–Cd 7.6 per nm² at 2.66–2.74 Å, Al–Cd 3.8 per nm² at 2.83 Å", "structure": {"cell_A": [[4.321, 0.0, 0.0], [0.0, 6.111, 0.0], [0.0, 0.0, 48.0]], "symbols": "Cd Se Cd Se Cd Se Cd Se Cd Se Cd Se Cd Se Cd Se Cd Se Cd Se Cd Se Ru Al Ru Al Ru Al Ru Al Ru Al Ru Al Ru Al Ru Al Ru Al Ru Al Ru Al Ru Al", "substrate_atoms": 22, "positions_from_the_learned_potential_A": [[0.0, 0.48, 7.55], [2.17, 1.69, 6.82], [2.17, 3.07, 9.05], [0.0, 4.6, 9.21], [0.01, 0.04, 11.37], [2.16, 1.57, 11.28], [2.16, 3.06, 13.48], [0.0, 4.58, 13.48], [0.0, 0.0, 15.64], [2.16, 1.53, 15.64], [2.16, 3.06, 17.8], [0.0, 4.58, 17.8], [0.0, 0.0, 19.96], [2.16, 1.53, 19.96], [2.16, 3.06, 22.12], [0.0, 4.58, 22.12], [0.04, 0.01, 24.24], [2.19, 1.53, 24.3], [2.05, 3.05, 26.4], [4.23, 4.62, 26.41], [0.91, 5.34, 28.68], [2.21, 2.22, 28.98], [3.63, 3.76, 41.18], [1.47, 5.29, 41.16], [1.47, 3.76, 39.13], [3.63, 5.28, 39.16], [3.63, 3.76, 37.1], [1.47, 5.28, 37.08], [1.47, 3.76, 35.03], [3.63, 5.28, 35.03], [3.64, 3.76, 32.98], [1.47, 5.29, 32.97], [1.49, 3.72, 30.83], [3.62, 5.29, 31.01], [3.63, 0.7, 41.18], [1.47, 2.23, 41.16], [1.47, 0.7, 39.13], [3.63, 2.23, 39.16], [3.63, 0.7, 37.1], [1.47, 2.23, 37.08], [1.47, 0.7, 35.03], [3.63, 2.23, 35.04], [3.63, 0.71, 32.98], [1.48, 2.23, 32.96], [1.47, 0.72, 30.82], [3.71, 2.23, 30.97]], "relaxed_positions_A": [[0.0, 0.48, 7.55], [2.17, 1.69, 6.82], [2.17, 3.07, 9.05], [0.0, 4.6, 9.21], [0.01, 0.04, 11.37], [2.16, 1.57, 11.28], [2.16, 3.06, 13.48], [0.0, 4.58, 13.48], [0.0, 0.0, 15.64], [2.16, 1.53, 15.64], [2.16, 3.06, 17.8], [0.0, 4.58, 17.8], [0.0, 0.0, 19.96], [2.16, 1.53, 19.96], [2.16, 3.06, 22.12], [0.0, 4.58, 22.12], [0.07, 0.02, 24.25], [2.22, 1.53, 24.28], [2.14, 3.03, 26.41], [4.31, 4.61, 26.4], [0.91, 5.34, 28.73], [2.13, 2.21, 28.97], [3.63, 3.76, 41.22], [1.47, 5.28, 41.19], [1.47, 3.75, 39.16], [3.63, 5.28, 39.2], [3.63, 3.75, 37.13], [1.47, 5.28, 37.12], [1.48, 3.75, 35.05], [3.64, 5.28, 35.07], [3.62, 3.76, 33.02], [1.45, 5.28, 32.98], [1.45, 3.7, 30.86], [3.6, 5.28, 31.04], [3.63, 0.7, 41.22], [1.47, 2.23, 41.19], [1.47, 0.7, 39.16], [3.63, 2.23, 39.2], [3.63, 0.7, 37.13], [1.47, 2.23, 37.12], [1.48, 0.7, 35.06], [3.64, 2.23, 35.07], [3.62, 0.7, 33.02], [1.45, 2.23, 32.98], [1.44, 0.73, 30.86], [3.66, 2.22, 31.02]], "largest_force_eV_per_A": 0.066}, "notes_on_the_results": {"warnings": ["The Fermi level has reached r²SCAN's own conduction band, whose carriers hold it back, so the barriers are less sure. The edges are read just behind the relaxed atoms.", "A negative barrier's size isn't reliable, since the edges were corrected after the charge had settled, and the k-mesh misses the band's extremum. It means that there is little or no barrier, and that the other is about the gap.", "The joined cell has rearranged, moving an atom of Cd in CdSe by 1.2 Å, and another search could end elsewhere."]}, "run_times": ["structure search with the learned potential PET-MAD and D3 (46 atoms): 120 s on 16 vCPUs (AMD EPYC).", "r²SCAN+rVV10 potentials and edges of a bulk crystal in our DFT code (2 atoms): 6 s on 16 vCPUs (Intel Xeon).", "HSE06 band edges of a bulk crystal in our DFT code (2 atoms): 11 s on 16 vCPUs (Intel Xeon).", "r²SCAN+rVV10 relaxation of a slab in our DFT code, 3 runs (22 to 46 atoms): 26 to 191 s each on 16 vCPUs (AMD EPYC, Intel Xeon).", "r²SCAN+rVV10 single point of a slab in our DFT code, 3 runs (22 to 46 atoms): 55 to 343 s each on 16 vCPUs (Intel Xeon)."]}